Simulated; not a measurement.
{"series": "The 180° wall on (21-30), an IDB* with a kink every 2½ cells, whose step moves those kinks, in AlN, on its own relaxed lattice, with a defect at (0.333, 0.667, 0) and (0.667, 0.333, 0) of the non-polar parent's cell, in a supercell of 216 sites", "what_changes": "the defect", "about": "These values are gathered from the members' own records, and the series may have further members that aren't given here. A pair of members is compared in the methods that have both. The methods disagree on it if two put it in opposite orders, each by more than any stated margin, and it's otherwise too close to tell if one is within that margin. Signs are counted likewise. A percentage is null where the mean size is within the margin. Agreement between methods doesn't show that they're right.", "quantities": [{"quantity": "the defect's binding energy to the wall, in eV", "methods_and_checks": ["Plane-wave PAW DFT at 0 K in the DFT code. The structures are r²SCAN+rVV10's, and the other methods are single points on those, scaled to their own lattices. No measured binding energy was found. In cells of 1.5 to 2.25 times the area, those of 54 cases in wurtzites changed on average by 7% of their mean size (one more took another form), three in PbTiO₃ by 27% and nine in HfO₂ by 23%."], "members": [{"member": "Sc in place of Al paired with O in place of N, with a charge of +1", "r²SCAN+rVV10": 0.222, "r²SCAN": 0.214, "PBEsol": 0.234, "LDA": 0.241, "HSE06": 0.232}, {"member": "Sc in place of Al paired with a vacancy of N, with a charge of +1", "r²SCAN+rVV10": 0.386, "r²SCAN": 0.37, "PBEsol": 0.364, "LDA": 0.38, "HSE06": 0.371}], "agreement": {"margin": 0.02, "all methods": {"on_each_member's_sign": {"agree": 2, "disagree": 0}, "on_each_pair's_order": {"agree": 1, "disagree": 0}}, "r²SCAN against r²SCAN+rVV10": {"on_each_member's_sign": {"agree": 2, "disagree": 0}, "on_each_pair's_order": {"agree": 1, "disagree": 0}, "mean_difference": -0.012, "mean_absolute_difference_as_percent_of_the_mean_size": 3.9, "mean_absolute_difference_in_changes_between_members_as_percent_of_their_mean_size": 4.9}, "PBEsol against r²SCAN+rVV10": {"on_each_member's_sign": {"agree": 2, "disagree": 0}, "on_each_pair's_order": {"agree": 1, "disagree": 0}, "mean_difference": -0.005, "mean_absolute_difference_as_percent_of_the_mean_size": 5.6, "mean_absolute_difference_in_changes_between_members_as_percent_of_their_mean_size": 20.7}, "LDA against r²SCAN+rVV10": {"on_each_member's_sign": {"agree": 2, "disagree": 0}, "on_each_pair's_order": {"agree": 1, "disagree": 0}, "mean_difference": 0.0065, "mean_absolute_difference_as_percent_of_the_mean_size": 4.1, "mean_absolute_difference_in_changes_between_members_as_percent_of_their_mean_size": 15.2}, "HSE06 against r²SCAN+rVV10": {"on_each_member's_sign": {"agree": 2, "disagree": 0}, "on_each_pair's_order": {"agree": 1, "disagree": 0}, "mean_difference": -0.0025, "mean_absolute_difference_as_percent_of_the_mean_size": 4.1, "mean_absolute_difference_in_changes_between_members_as_percent_of_their_mean_size": 15.2}}}, {"quantity": "the barrier of the step through the defect, as the mean of its two directions, less the clean wall's, in eV", "methods_and_checks": ["Plane-wave PAW DFT at 0 K in the DFT code. The structures are r²SCAN+rVV10's, and the other methods are single points on those, scaled to their own lattices. These barriers are for a periodic cell, and none has been checked against a measurement. In AlN eight defects' effects on one changed by 100% of their mean size, on average, in a cell of twice the area."], "members": [{"member": "Sc in place of Al paired with O in place of N, with a charge of +1", "r²SCAN+rVV10": -0.649, "r²SCAN": -0.651, "PBEsol": -0.576, "LDA": -0.6, "HSE06": -0.641}, {"member": "Sc in place of Al paired with a vacancy of N, with a charge of +1", "r²SCAN+rVV10": -0.822, "r²SCAN": -0.81, "PBEsol": -0.749, "LDA": -0.783, "HSE06": -0.825}], "agreement": {"margin": 0.02, "all methods": {"on_each_member's_sign": {"agree": 2, "disagree": 0}, "on_each_pair's_order": {"agree": 1, "disagree": 0}}, "r²SCAN against r²SCAN+rVV10": {"on_each_member's_sign": {"agree": 2, "disagree": 0}, "on_each_pair's_order": {"agree": 1, "disagree": 0}, "mean_difference": 0.005, "mean_absolute_difference_as_percent_of_the_mean_size": 1.0, "mean_absolute_difference_in_changes_between_members_as_percent_of_their_mean_size": 8.1}, "PBEsol against r²SCAN+rVV10": {"on_each_member's_sign": {"agree": 2, "disagree": 0}, "on_each_pair's_order": {"agree": 1, "disagree": 0}, "mean_difference": 0.073, "mean_absolute_difference_as_percent_of_the_mean_size": 9.9, "mean_absolute_difference_in_changes_between_members_as_percent_of_their_mean_size": 0.0}, "LDA against r²SCAN+rVV10": {"on_each_member's_sign": {"agree": 2, "disagree": 0}, "on_each_pair's_order": {"agree": 1, "disagree": 0}, "mean_difference": 0.044, "mean_absolute_difference_as_percent_of_the_mean_size": 6.0, "mean_absolute_difference_in_changes_between_members_as_percent_of_their_mean_size": 5.8}, "HSE06 against r²SCAN+rVV10": {"on_each_member's_sign": {"agree": 2, "disagree": 0}, "on_each_pair's_order": {"agree": 1, "disagree": 0}, "mean_difference": 0.0025, "mean_absolute_difference_as_percent_of_the_mean_size": 0.7, "mean_absolute_difference_in_changes_between_members_as_percent_of_their_mean_size": 6.4}}}, {"quantity": "the highest climb to pass the defect, in the harder direction, less the clean wall's barrier, in eV", "methods_and_checks": ["Plane-wave PAW DFT at 0 K in the DFT code. The structures are r²SCAN+rVV10's, and the other methods are single points on those, scaled to their own lattices. These barriers are for a periodic cell, and none has been checked against a measurement. In AlN eight defects' effects on one changed by 100% of their mean size, on average, in a cell of twice the area."], "members": [{"member": "Sc in place of Al paired with O in place of N, with a charge of +1", "r²SCAN+rVV10": 0.283, "r²SCAN": 0.276, "PBEsol": 0.282, "LDA": 0.292, "HSE06": 0.284}, {"member": "Sc in place of Al paired with a vacancy of N, with a charge of +1", "r²SCAN+rVV10": 0.402, "r²SCAN": 0.389, "PBEsol": 0.375, "LDA": 0.392, "HSE06": 0.393}], "agreement": {"margin": 0.02, "all methods": {"on_each_member's_sign": {"agree": 2, "disagree": 0}, "on_each_pair's_order": {"agree": 1, "disagree": 0}}, "r²SCAN against r²SCAN+rVV10": {"on_each_member's_sign": {"agree": 2, "disagree": 0}, "on_each_pair's_order": {"agree": 1, "disagree": 0}, "mean_difference": -0.01, "mean_absolute_difference_as_percent_of_the_mean_size": 2.9, "mean_absolute_difference_in_changes_between_members_as_percent_of_their_mean_size": 5.0}, "PBEsol against r²SCAN+rVV10": {"on_each_member's_sign": {"agree": 2, "disagree": 0}, "on_each_pair's_order": {"agree": 1, "disagree": 0}, "mean_difference": -0.014, "mean_absolute_difference_as_percent_of_the_mean_size": 4.1, "mean_absolute_difference_in_changes_between_members_as_percent_of_their_mean_size": 21.8}, "LDA against r²SCAN+rVV10": {"on_each_member's_sign": {"agree": 2, "disagree": 0}, "on_each_pair's_order": {"agree": 1, "disagree": 0}, "mean_difference": -0.0005, "mean_absolute_difference_as_percent_of_the_mean_size": 2.8, "mean_absolute_difference_in_changes_between_members_as_percent_of_their_mean_size": 16.0}, "HSE06 against r²SCAN+rVV10": {"on_each_member's_sign": {"agree": 2, "disagree": 0}, "on_each_pair's_order": {"agree": 1, "disagree": 0}, "mean_difference": -0.004, "mean_absolute_difference_as_percent_of_the_mean_size": 1.5, "mean_absolute_difference_in_changes_between_members_as_percent_of_their_mean_size": 8.4}}}]}